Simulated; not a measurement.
{"material": "P6₃/mmc C(0001) on F-43m CuCl(110)", "family": "metals on semiconductors and insulators", "design": {"substrate": "CuCl", "film": "C P6_3/mmc", "fit": 1}, "method": "One abrupt interface between two stoichiometric slabs in vacuum, at 0 K, with the film strained to the substrate. Indices are on the axes of each space group's standard setting. Each crystal was relaxed beforehand in r²SCAN+rVV10 in VASP. The learned potential PET-MAD ranked its faces and endings, and with D3 chose the arrangement, and but for magnetic metals and some other magnets set the film's thinning and inner displacements and each slab's far face, which DFT holds as they are. r²SCAN+rVV10 in our DFT code (PAW, 480 eV, dipole correction) relaxed up to 6 Å on each side of the interface, and the same atoms of each slab alone, for up to three pairs of endings. The values are those of the pair with the highest work of separation less the cost of its two cuts, which is the potential's less what the bare slabs gain in DFT. Band edges are those of the unstrained bulk crystals in HSE06, plus any spin–orbit shift from r²SCAN in VASP, lined up by the atoms' potentials in each slab's middle, and followed to the interface along any field there.", "check_against_measurements": {"summary": "The barriers were compared with published measurements on 249 pairs, whatever face was measured and with a pair's two barriers related by its measured gap, and were 0.45 eV off for electrons and 0.53 for holes (root mean square), with the largest misses on wide gaps. Their differences between two substrates under one metal beat predicting none, though for electrons only narrowly without the gaps of over 5 eV, but those between two metals on one substrate didn't: they were 0.44 eV off against 0.38, though 70% of those measured at 0.2 eV or more had the right sign. The works were compared with those of 62 pairs, mostly from liquid drops on ceramics or glass and then raised by 28% (the median by which the solid metals' calculated surface energies exceed their liquids' measured surface tensions), and were 0.76 J/m² too high on average, most of all on nitrides, SiC and diamond, and their differences were worse than predicting none (1.04 against 0.54 J/m²). The dipole is unchecked. Where two metals' barriers were calculated to differ by 0.65 eV or more, the measured difference was typically a third of that, so a ranking of metals is the calculation's, and may not hold in real contacts. The 25 electron barriers that were calculated at 0.6 eV or less, with 1.5 eV or more for holes, were 0.5 eV too low on average. About a fifth of the library was added after this comparison: most of its magnets, ordered alloys and semimetals, every crystal of over 24 atoms, and those with Pr, Nd or a noble gas. Eleven electron barriers with those metals, seven of them Cr's, were then 0.77 eV off, or 0.43 without Cr on BN, which was 2.2 eV too low. Three more were stopped unfinished.", "properties": {"electron barrier": {"bar": "missed, with an error in a change of substrate of 0.63 eV, against a bar of 0.40 and 1.31 for predicting no change", "least_change_taken_as_resolved": "0.65 eV"}, "hole barrier": {"bar": "missed, with an error in a change of substrate of 0.80 eV, against a bar of 0.40 and 1.71 for predicting no change", "least_change_taken_as_resolved": "0.8 eV"}}, "failed": {"a barrier's change between two metals on one substrate": "an error of 0.44 eV, against a bar of 0.40 and 0.38 for predicting no change", "work of separation": "an error in a change of 1.04 J/m², against a bar of 0.45 and 0.54 for predicting no change"}}, "known_limit": "Against measurements of liquid metals on crystals with a gap, this method's works of separation did worse than predicting no change. They are those of ideal, clean faces, and can be many times the measured ones, above all on diamond, SiC and nitrides. Our DFT code often warns that a k-mesh, which is shifted off Γ, lacks the crystal's symmetry. For 107 bulk crystals with that warning, the HSE06 gaps were within 0.1 eV of VASP's. Its effect on the slabs is untested.", "warnings": ["Nothing tests how far the two crystals would react in time, or whether this interface could be grown. Other faces, endings or oxygen contents can give very different values."], "caution": "Some of these results are doubtful; see the notes after them.", "substrate": {"formula": "CuCl", "space_group": "F-43m", "lattice_lengths_A": [5.329, 5.329, 5.329], "face": "(110)", "cells_in_the_ending": 1, "outer_planes_before_relaxing": "CuCl, CuCl at 1.9 Å", "on_the_relaxed_bare_face": "each element's outermost atom lies at a depth of 0.0 Å for Cl and 1.1 Å for Cu", "hse06_gap_eV": 2.36, "r2scan_rvv10_gap_without_spin_orbit_coupling_eV": 0.94, "spin_orbit_coupling_included": true, "bare_ionisation_energy_eV": 5.85, "bare_electron_affinity_eV": 3.49}, "film": {"formula": "C", "space_group": "P6_3/mmc", "lattice_lengths_A": [2.456, 2.456, 6.64], "face": "(0001)", "cells_in_the_ending": 1, "outer_planes_before_relaxing": "C₂, C₂ at 3.3 Å", "note": "The lattice lengths are the unstrained crystal's, and the bare levels the strained film's.", "bare_work_function_eV": 4.38}, "fit": "15 cells of C(0001) on 4 of CuCl(110), with [11-20] along [1-10], in 80.3 Å² and 216 atoms; the film is strained by +2.3% and +0.2% in the plane and +0.3% along its normal", "values": {"electron_barrier_eV": 0.97, "hole_barrier_eV": 1.39, "work_of_separation_J_per_m2": 0.24, "shortest_distance_across_A": 3.27, "interface_dipole_eV": -0.07}, "standard_errors": {"electron_barrier_eV": 0.18, "hole_barrier_eV": 0.18, "interface_dipole_eV": 0.18}, "definitions": {"electron_barrier_eV": "The substrate's conduction edge less the Fermi level.", "hole_barrier_eV": "The Fermi level less the substrate's valence edge.", "work_of_separation_J_per_m2": "The energy to part the interface into two relaxed slabs, with the film still strained.", "shortest_distance_across_A": "The shortest distance between an atom of the substrate and one of the film.", "interface_dipole_eV": "How far joining raises the film's levels against the substrate's, from where a common vacuum level puts them.", "standard_errors": "Rough allowances for tied endings, a field in a slab, charge in r²SCAN's bands or a semimetal's gap on the k-mesh. They aren't statistical, and leave out the method's own error."}, "search": ["the learned potential PET-MAD, with D3's dispersion, relaxed 32 placings, and has a work of separation of 0.12 J/m² for this one", "CuCl ends, before relaxing and in one cell of its face, in CuCl, CuCl at 1.9 Å", "C ends, before relaxing and in one cell of its face, in C₂, C₂ at 3.3 Å"], "other_endings": [], "bonding": "shortest distance across 3.27 Å (C–Cl, the film's atom first); contacts within 1.17 times their covalent radii and 0.7 Å of both atoms' shortest: none", "structure": {"cell_A": [[-7.537, 0.0, 0.0], [-3.768, -10.658, 0.0], [0.0, 0.0, 48.0]], "symbols": "Cu Cl Cu Cl Cu Cl Cu Cl Cu Cl Cu Cl Cu Cl Cu Cl Cu Cl Cu Cl Cu Cl Cu Cl Cu Cl Cu Cl Cu Cl Cu Cl Cu Cl Cu Cl Cu Cl Cu Cl Cu Cl Cu Cl Cu Cl Cu Cl Cu Cl Cu Cl Cu Cl Cu Cl Cu Cl Cu Cl Cu Cl Cu Cl Cu Cl Cu Cl Cu Cl Cu Cl Cu Cl Cu Cl Cu Cl Cu Cl Cu Cl Cu Cl Cu Cl Cu Cl Cu Cl Cu Cl Cu Cl Cu Cl C C C C C C C C C C C C C C C C C C C C C C C C C C C C C C C C C C C C C C C C C C C C C C C C C C C C C C C C C C C C C C C C C C C C C C C C C C C C C C C C C C C C C C C C C C C C C C C C C C C C C C C C C C C C C C C C C C C C C C C C", "substrate_atoms": 96, "positions_from_the_learned_potential_A": [[-5.64, -2.46, 7.68], [-7.52, -1.71, 6.62], [-7.52, -6.18, 8.65], [-5.65, -4.49, 8.76], [-5.66, -2.79, 10.22], [-7.54, -1.55, 10.79], [-7.54, -5.33, 12.48], [-5.65, -4.0, 12.48], [-5.65, -2.66, 14.36], [-7.54, -1.33, 14.36], [-7.54, -5.33, 16.25], [-5.65, -4.0, 16.25], [-5.65, -2.66, 18.13], [-7.54, -1.33, 18.13], [-7.54, -5.33, 20.01], [-5.65, -4.0, 20.01], [-5.65, -2.66, 21.9], [-7.54, -1.33, 21.9], [-7.71, -5.49, 24.03], [-5.72, -4.15, 23.63], [-5.06, -3.13, 25.56], [-7.47, -1.83, 25.54], [-7.61, -5.08, 26.62], [-5.71, -4.18, 27.52], [-1.87, -2.46, 7.68], [-3.76, -1.71, 6.62], [-3.75, -6.18, 8.65], [-1.88, -4.49, 8.76], [-1.89, -2.79, 10.22], [-3.77, -1.55, 10.79], [-3.77, -5.33, 12.48], [-1.88, -4.0, 12.48], [-1.88, -2.66, 14.36], [-3.77, -1.33, 14.36], [-3.77, -5.33, 16.25], [-1.88, -4.0, 16.25], [-1.88, -2.66, 18.13], [-3.77, -1.33, 18.13], [-3.77, -5.33, 20.01], [-1.88, -4.0, 20.01], [-1.88, -2.66, 21.9], [-3.77, -1.33, 21.9], [-3.87, -5.35, 24.12], [-1.92, -4.14, 23.63], [-2.19, -3.27, 25.7], [-3.59, -1.4, 25.83], [-3.85, -5.07, 26.67], [-1.89, -4.31, 27.67], [-5.64, -7.79, 7.68], [-7.52, -7.04, 6.62], [-3.75, -0.85, 8.65], [-5.65, -9.82, 8.76], [-5.66, -8.12, 10.22], [-7.54, -6.88, 10.79], [-3.77, 0.0, 12.48], [-5.65, -9.33, 12.48], [-5.65, -7.99, 14.36], [-7.54, -6.66, 14.36], [-7.54, -10.66, 16.25], [-5.65, -9.33, 16.25], [-5.65, -7.99, 18.13], [-7.54, -6.66, 18.13], [-3.77, 0.0, 20.01], [-5.65, -9.33, 20.01], [-5.65, -7.99, 21.9], [-7.54, -6.66, 21.9], [-4.02, -0.32, 23.94], [-5.74, -9.52, 23.6], [-5.17, -8.79, 25.61], [-7.26, -7.03, 25.58], [-7.4, -10.05, 27.07], [-5.39, -9.46, 27.73], [-9.41, -7.79, 7.68], [-3.76, -7.04, 6.62], [-7.52, -0.85, 8.65], [-9.41, -9.82, 8.76], [-9.42, -8.12, 10.22], [-3.77, -6.88, 10.79], [0.0, 0.0, 12.48], [-9.42, -9.33, 12.48], [-9.42, -7.99, 14.36], [-3.77, -6.66, 14.36], [-3.77, -10.66, 16.25], [-9.42, -9.33, 16.25], [-9.42, -7.99, 18.13], [-3.77, -6.66, 18.13], [0.0, 0.0, 20.01], [-9.42, -9.33, 20.01], [-9.42, -7.99, 21.9], [-3.77, -6.66, 21.9], [-0.11, -0.08, 24.12], [-9.47, -9.47, 23.69], [-9.09, -8.42, 25.76], [-3.56, -7.04, 25.59], [-11.24, -10.61, 26.66], [-9.46, -9.57, 27.67], [-5.0, -5.15, 41.38], [-5.0, -3.73, 41.38], [-4.98, -5.21, 37.87], [-3.73, -4.5, 37.87], [-4.99, -5.22, 34.38], [-5.0, -3.8, 34.38], [-5.02, -5.27, 30.9], [-3.76, -4.57, 30.91], [-6.26, -3.02, 41.38], [-6.26, -1.6, 41.38], [-6.24, -3.08, 37.87], [-4.98, -2.37, 37.87], [-6.26, -3.09, 34.38], [-6.27, -1.66, 34.38], [-6.28, -3.15, 30.9], [-5.03, -2.45, 30.89], [-7.52, -0.89, 41.38], [-3.75, -10.13, 41.38], [-7.49, -0.95, 37.87], [-6.24, -0.24, 37.87], [-7.52, -0.95, 34.38], [-3.75, -10.18, 34.38], [-7.54, -1.02, 30.9], [-6.29, -0.32, 30.91], [-5.0, -9.42, 41.38], [-5.0, -7.99, 41.38], [-4.98, -9.47, 37.87], [-3.73, -8.77, 37.87], [-5.0, -9.47, 34.38], [-5.0, -8.05, 34.38], [-5.02, -9.55, 30.92], [-3.77, -8.84, 30.92], [-6.26, -7.29, 41.38], [-6.26, -5.86, 41.38], [-6.24, -7.34, 37.87], [-4.98, -6.63, 37.87], [-6.26, -7.34, 34.39], [-6.25, -5.93, 34.38], [-6.27, -7.41, 30.91], [-5.02, -6.7, 30.91], [-2.49, -5.15, 41.38], [-2.49, -3.73, 41.38], [-2.47, -5.21, 37.87], [-8.75, -4.5, 37.87], [-2.48, -5.22, 34.38], [-2.49, -3.79, 34.38], [-2.51, -5.29, 30.91], [-8.79, -4.59, 30.92], [-3.75, -3.02, 41.38], [-3.75, -1.6, 41.38], [-3.73, -3.08, 37.87], [-2.47, -2.37, 37.87], [-3.75, -3.08, 34.38], [-3.75, -1.66, 34.38], [-3.77, -3.15, 30.9], [-2.51, -2.45, 30.89], [-5.0, -0.89, 41.38], [-8.77, -10.13, 41.38], [-4.98, -0.95, 37.87], [-3.73, -0.24, 37.87], [-5.01, -0.96, 34.38], [-8.77, -10.19, 34.38], [-5.03, -1.03, 30.89], [-3.78, -0.32, 30.89], [-10.03, -9.42, 41.38], [-10.03, -7.99, 41.38], [-10.01, -9.47, 37.87], [-8.75, -8.77, 37.87], [-10.03, -9.48, 34.39], [-10.02, -8.05, 34.38], [-10.05, -9.55, 30.92], [-8.79, -8.85, 30.91], [-3.75, -7.29, 41.38], [-3.75, -5.86, 41.38], [-3.73, -7.34, 37.87], [-2.47, -6.63, 37.87], [-3.74, -7.34, 34.39], [-3.73, -5.92, 34.39], [-3.77, -7.42, 30.92], [-2.51, -6.71, 30.91], [-7.52, -5.15, 41.38], [-7.52, -3.73, 41.38], [-7.49, -5.21, 37.87], [-6.24, -4.5, 37.87], [-7.5, -5.23, 34.38], [-7.52, -3.8, 34.38], [-7.53, -5.29, 30.91], [-6.28, -4.58, 30.9], [-1.23, -3.02, 41.38], [-1.23, -1.6, 41.38], [-1.21, -3.08, 37.87], [-7.49, -2.37, 37.87], [-1.23, -3.09, 34.38], [-1.24, -1.66, 34.38], [-1.25, -3.16, 30.9], [-7.54, -2.44, 30.9], [-2.49, -0.89, 41.38], [-6.26, -10.13, 41.38], [-2.47, -0.95, 37.87], [-1.21, -0.24, 37.87], [-2.49, -0.95, 34.38], [-6.25, -10.19, 34.38], [-2.52, -1.02, 30.89], [-1.26, -0.32, 30.91], [-7.52, -9.42, 41.38], [-7.52, -7.99, 41.38], [-7.49, -9.47, 37.87], [-6.24, -8.77, 37.87], [-7.52, -9.49, 34.39], [-7.5, -8.06, 34.39], [-7.53, -9.55, 30.9], [-6.28, -8.84, 30.91], [-8.77, -7.29, 41.38], [-8.77, -5.86, 41.38], [-8.75, -7.34, 37.87], [-7.49, -6.63, 37.87], [-8.76, -7.36, 34.39], [-8.76, -5.93, 34.39], [-8.79, -7.42, 30.91], [-7.53, -6.72, 30.9]], "relaxed_positions_A": [[-5.64, -2.46, 7.68], [-7.52, -1.71, 6.62], [-7.52, -6.18, 8.65], [-5.65, -4.49, 8.76], [-5.66, -2.79, 10.22], [-7.54, -1.55, 10.79], [-7.54, -5.33, 12.48], [-5.65, -4.0, 12.48], [-5.65, -2.66, 14.36], [-7.54, -1.33, 14.36], [-7.54, -5.33, 16.25], [-5.65, -4.0, 16.25], [-5.65, -2.66, 18.13], [-7.54, -1.33, 18.13], [-7.54, -5.33, 20.01], [-5.65, -4.0, 20.01], [-5.65, -2.66, 21.9], [-7.54, -1.33, 21.9], [-7.57, -5.5, 24.16], [-5.66, -4.23, 23.56], [-5.55, -3.62, 25.7], [-7.46, -1.87, 25.64], [-7.46, -5.19, 26.72], [-5.57, -4.41, 27.76], [-1.87, -2.46, 7.68], [-3.76, -1.71, 6.62], [-3.75, -6.18, 8.65], [-1.88, -4.49, 8.76], [-1.89, -2.79, 10.22], [-3.77, -1.55, 10.79], [-3.77, -5.33, 12.48], [-1.88, -4.0, 12.48], [-1.88, -2.66, 14.36], [-3.77, -1.33, 14.36], [-3.77, -5.33, 16.25], [-1.88, -4.0, 16.25], [-1.88, -2.66, 18.13], [-3.77, -1.33, 18.13], [-3.77, -5.33, 20.01], [-1.88, -4.0, 20.01], [-1.88, -2.66, 21.9], [-3.77, -1.33, 21.9], [-3.8, -5.51, 24.15], [-1.89, -4.23, 23.56], [-1.79, -3.64, 25.69], [-3.69, -1.87, 25.64], [-3.7, -5.2, 26.71], [-1.81, -4.41, 27.75], [-5.64, -7.79, 7.68], [-7.52, -7.04, 6.62], [-3.75, -0.85, 8.65], [-5.65, -9.82, 8.76], [-5.66, -8.12, 10.22], [-7.54, -6.88, 10.79], [-3.77, 0.0, 12.48], [-5.65, -9.33, 12.48], [-5.65, -7.99, 14.36], [-7.54, -6.66, 14.36], [-7.54, -10.66, 16.25], [-5.65, -9.33, 16.25], [-5.65, -7.99, 18.13], [-7.54, -6.66, 18.13], [-3.77, 0.0, 20.01], [-5.65, -9.33, 20.01], [-5.65, -7.99, 21.9], [-7.54, -6.66, 21.9], [-3.79, -0.17, 24.16], [-5.65, -9.56, 23.56], [-5.49, -8.97, 25.69], [-7.43, -7.2, 25.64], [-7.39, -10.53, 26.71], [-5.52, -9.74, 27.75], [-9.41, -7.79, 7.68], [-3.76, -7.04, 6.62], [-7.52, -0.85, 8.65], [-9.41, -9.82, 8.76], [-9.42, -8.12, 10.22], [-3.77, -6.88, 10.79], [0.0, 0.0, 12.48], [-9.42, -9.33, 12.48], [-9.42, -7.99, 14.36], [-3.77, -6.66, 14.36], [-3.77, -10.66, 16.25], [-9.42, -9.33, 16.25], [-9.42, -7.99, 18.13], [-3.77, -6.66, 18.13], [0.0, 0.0, 20.01], [-9.42, -9.33, 20.01], [-9.42, -7.99, 21.9], [-3.77, -6.66, 21.9], [-0.03, -0.18, 24.16], [-9.42, -9.56, 23.57], [-9.25, -8.95, 25.7], [-3.67, -7.2, 25.63], [-11.16, -10.53, 26.71], [-9.29, -9.74, 27.75], [-5.02, -5.16, 41.21], [-5.02, -3.74, 41.21], [-5.0, -5.22, 37.69], [-3.74, -4.51, 37.69], [-5.03, -5.23, 34.33], [-5.03, -3.8, 34.33], [-5.04, -5.25, 30.97], [-3.78, -4.54, 30.97], [-6.28, -3.03, 41.21], [-6.28, -1.6, 41.21], [-6.26, -3.08, 37.69], [-5.0, -2.38, 37.69], [-6.29, -3.1, 34.33], [-6.29, -1.67, 34.33], [-6.29, -3.12, 30.96], [-5.04, -2.41, 30.95], [-7.53, -0.9, 41.21], [-3.77, -10.13, 41.21], [-7.51, -0.95, 37.69], [-6.26, -0.24, 37.69], [-7.55, -0.96, 34.33], [-3.78, -10.2, 34.33], [-7.55, -0.98, 30.96], [-6.29, -0.27, 30.97], [-5.02, -9.42, 41.21], [-5.02, -8.0, 41.21], [-5.0, -9.48, 37.69], [-3.74, -8.77, 37.69], [-5.03, -9.49, 34.33], [-5.04, -8.06, 34.33], [-5.03, -9.51, 30.98], [-3.78, -8.8, 30.97], [-6.28, -7.29, 41.21], [-6.28, -5.87, 41.21], [-6.26, -7.35, 37.69], [-5.0, -6.64, 37.69], [-6.29, -7.36, 34.33], [-6.29, -5.93, 34.33], [-6.29, -7.38, 30.96], [-5.04, -6.67, 30.96], [-2.51, -5.16, 41.21], [-2.51, -3.74, 41.21], [-2.49, -5.22, 37.69], [-8.77, -4.51, 37.69], [-2.52, -5.23, 34.33], [-2.52, -3.81, 34.33], [-2.53, -5.24, 30.97], [-8.8, -4.54, 30.98], [-3.77, -3.03, 41.21], [-3.77, -1.6, 41.21], [-3.74, -3.08, 37.69], [-2.49, -2.38, 37.69], [-3.78, -3.09, 34.33], [-3.78, -1.67, 34.33], [-3.78, -3.11, 30.96], [-2.52, -2.41, 30.96], [-5.02, -0.9, 41.21], [-8.79, -10.13, 41.21], [-5.0, -0.95, 37.69], [-3.74, -0.24, 37.69], [-5.04, -0.96, 34.33], [-8.81, -10.2, 34.33], [-5.04, -0.98, 30.96], [-3.78, -0.27, 30.95], [-10.05, -9.42, 41.21], [-10.05, -8.0, 41.21], [-10.03, -9.48, 37.69], [-8.77, -8.77, 37.69], [-10.06, -9.49, 34.33], [-10.06, -8.06, 34.33], [-10.06, -9.51, 30.97], [-8.8, -8.8, 30.97], [-3.77, -7.29, 41.21], [-3.77, -5.87, 41.21], [-3.74, -7.35, 37.69], [-2.49, -6.64, 37.69], [-3.78, -7.36, 34.33], [-3.78, -5.94, 34.33], [-3.78, -7.38, 30.96], [-2.52, -6.67, 30.96], [-7.53, -5.16, 41.21], [-7.53, -3.74, 41.21], [-7.51, -5.22, 37.69], [-6.26, -4.51, 37.69], [-7.55, -5.23, 34.33], [-7.55, -3.8, 34.33], [-7.55, -5.25, 30.97], [-6.29, -4.54, 30.98], [-1.25, -3.03, 41.21], [-1.25, -1.6, 41.21], [-1.23, -3.08, 37.69], [-7.51, -2.38, 37.69], [-1.27, -3.1, 34.33], [-1.27, -1.67, 34.33], [-1.27, -3.11, 30.97], [-7.55, -2.41, 30.96], [-2.51, -0.9, 41.21], [-6.28, -10.13, 41.21], [-2.49, -0.95, 37.69], [-1.23, -0.24, 37.69], [-2.52, -0.96, 34.33], [-6.29, -10.2, 34.33], [-2.53, -0.98, 30.95], [-1.27, -0.28, 30.96], [-7.53, -9.42, 41.21], [-7.53, -8.0, 41.21], [-7.51, -9.48, 37.69], [-6.26, -8.77, 37.69], [-7.55, -9.49, 34.33], [-7.55, -8.07, 34.33], [-7.55, -9.51, 30.97], [-6.29, -8.8, 30.97], [-8.79, -7.29, 41.21], [-8.79, -5.87, 41.21], [-8.77, -7.35, 37.69], [-7.51, -6.64, 37.69], [-8.8, -7.36, 34.34], [-8.8, -5.93, 34.33], [-8.81, -7.38, 30.96], [-7.55, -6.67, 30.96]], "largest_force_eV_per_A": 0.133}, "notes_on_the_results": {"warnings": ["C has few states at its Fermi level, which its faces, strain or doping can therefore move, and it's calculated without spin–orbit coupling. On this k-mesh its slab shows a gap of 0.36 eV, within which that level is unsure, and the standard errors allow half of it."]}, "run_times": ["structure search with the learned potential PET-MAD and D3 (216 atoms): 1,201 s on 16 vCPUs (AMD EPYC).", "r²SCAN+rVV10 potentials and edges of a bulk crystal in our DFT code (2 atoms): 4 s on 16 vCPUs (AMD EPYC).", "HSE06 band edges of a bulk crystal in our DFT code (2 atoms): 5 s on 16 vCPUs (AMD EPYC).", "r²SCAN+rVV10 relaxation of a slab in our DFT code, 3 runs (96 to 216 atoms): 39 to 1,047 s each on 16 vCPUs (AMD EPYC).", "r²SCAN+rVV10 single point of a slab in our DFT code (216 atoms): 394 s on 60 vCPUs (Intel Xeon).", "r²SCAN+rVV10 single point of a slab in our DFT code, 2 runs (96 to 120 atoms): 82 to 203 s each on 16 vCPUs (AMD EPYC)."]}